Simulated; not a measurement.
{"material": "Fm-3m PrH₂(110) on P-62m CaP(10-10)", "family": "metals on semiconductors and insulators", "design": {"substrate": "CaP", "film": "PrH2", "fit": 1}, "method": "One abrupt interface between two stoichiometric slabs in vacuum, at 0 K, with the film strained to the substrate. Indices are on the axes of each space group's standard setting. Each crystal was relaxed beforehand in r²SCAN+rVV10 in VASP. The learned potential PET-MAD ranked its faces and endings, and with D3 chose the arrangement, and but for magnetic metals and some other magnets set the film's thinning and inner displacements and each slab's far face, which DFT holds as they are. r²SCAN+rVV10 in our DFT code (PAW, 480 eV, dipole correction) relaxed up to 6 Å on each side of the interface, and the same atoms of each slab alone, for up to three pairs of endings. The values are those of the pair with the highest work of separation less the cost of its two cuts, which is the potential's less what the bare slabs gain in DFT. Band edges are those of the unstrained bulk crystals in HSE06, plus any spin–orbit shift from r²SCAN in VASP, lined up by the atoms' potentials in each slab's middle, and followed to the interface along any field there.", "check_against_measurements": {"summary": "The barriers were compared with published measurements on 249 pairs, whatever face was measured and with a pair's two barriers related by its measured gap, and were 0.45 eV off for electrons and 0.53 for holes (root mean square), with the largest misses on wide gaps. Their differences between two substrates under one metal beat predicting none, though for electrons only narrowly without the gaps of over 5 eV, but those between two metals on one substrate didn't: they were 0.44 eV off against 0.38, though 70% of those measured at 0.2 eV or more had the right sign. The works were compared with those of 62 pairs, mostly from liquid drops on ceramics or glass and then raised by 28% (the median by which the solid metals' calculated surface energies exceed their liquids' measured surface tensions), and were 0.76 J/m² too high on average, most of all on nitrides, SiC and diamond, and their differences were worse than predicting none (1.04 against 0.54 J/m²). The dipole is unchecked. Where two metals' barriers were calculated to differ by 0.65 eV or more, the measured difference was typically a third of that, so a ranking of metals is the calculation's, and may not hold in real contacts. The 25 electron barriers that were calculated at 0.6 eV or less, with 1.5 eV or more for holes, were 0.5 eV too low on average. About a fifth of the library was added after this comparison: most of its magnets, ordered alloys and semimetals, every crystal of over 24 atoms, and those with Pr, Nd or a noble gas. Eleven electron barriers with those metals, seven of them Cr's, were then 0.77 eV off, or 0.43 without Cr on BN, which was 2.2 eV too low. Three more were stopped unfinished.", "properties": {"electron barrier": {"bar": "missed, with an error in a change of substrate of 0.63 eV, against a bar of 0.40 and 1.31 for predicting no change", "least_change_taken_as_resolved": "0.65 eV"}, "hole barrier": {"bar": "missed, with an error in a change of substrate of 0.80 eV, against a bar of 0.40 and 1.71 for predicting no change", "least_change_taken_as_resolved": "0.8 eV"}}, "failed": {"a barrier's change between two metals on one substrate": "an error of 0.44 eV, against a bar of 0.40 and 0.38 for predicting no change", "work of separation": "an error in a change of 1.04 J/m², against a bar of 0.45 and 0.54 for predicting no change"}}, "known_limit": "Against measurements of liquid metals on crystals with a gap, this method's works of separation did worse than predicting no change. They are those of ideal, clean faces, and can be many times the measured ones, above all on diamond, SiC and nitrides.", "warnings": ["The 4f electrons of Pr are held in the core, as for a trivalent atom, by pslibrary's PAW files with an added f projector that was set by agreement with VASP.", "Nothing tests how far the two crystals would react in time, or whether this interface could be grown. Other faces, endings or oxygen contents can give very different values."], "caution": "Some of these results are doubtful; see the notes after them.", "substrate": {"formula": "CaP", "space_group": "P-62m", "lattice_lengths_A": [7.626, 7.626, 5.704], "face": "(10-10)", "cells_in_the_ending": 1, "outer_planes_before_relaxing": "CaP₂, Ca at 0.3 Å, Ca₂P₂ at 2.4 Å", "on_the_relaxed_bare_face": "each element's outermost atom lies at a depth of 0.0 Å for Ca and 0.0 Å for P", "hse06_gap_eV": 1.03, "r2scan_rvv10_gap_without_spin_orbit_coupling_eV": 0.59, "spin_orbit_coupling_included": false, "bare_ionisation_energy_eV": 3.34, "bare_electron_affinity_eV": 2.32}, "film": {"formula": "PrH2", "space_group": "Fm-3m", "lattice_lengths_A": [5.542, 5.542, 5.542], "face": "(110)", "cells_in_the_ending": 1, "outer_planes_before_relaxing": "PrH₂, PrH₂ at 2.0 Å", "on_the_relaxed_bare_face": "each element's outermost atom lies at a depth of 0.0 Å for H and 0.2 Å for Pr", "note": "The lattice lengths are the unstrained crystal's, and the bare levels the strained film's.", "bare_work_function_eV": 1.92}, "fit": "2 cells of PrH₂(110) on 1 of CaP(10-10), with [001] along [0001], in 43.5 Å² and 84 atoms; the film is strained by +2.9% and −2.7% in the plane and −0.7% along its normal", "values": {"electron_barrier_eV": 0.1, "hole_barrier_eV": 0.92, "work_of_separation_J_per_m2": 1.05, "shortest_distance_across_A": 2.44, "interface_dipole_eV": -0.5}, "standard_errors": {"electron_barrier_eV": 0.2, "hole_barrier_eV": 0.2, "interface_dipole_eV": 0.2}, "definitions": {"electron_barrier_eV": "The substrate's conduction edge less the Fermi level.", "hole_barrier_eV": "The Fermi level less the substrate's valence edge.", "work_of_separation_J_per_m2": "The energy to part the interface into two relaxed slabs, with the film still strained.", "shortest_distance_across_A": "The shortest distance between an atom of the substrate and one of the film.", "interface_dipole_eV": "How far joining raises the film's levels against the substrate's, from where a common vacuum level puts them.", "standard_errors": "Rough allowances for tied endings, a field in a slab, charge in r²SCAN's bands or a semimetal's gap on the k-mesh. They aren't statistical, and leave out the method's own error."}, "search": ["the learned potential PET-MAD, with D3's dispersion, relaxed 32 placings, and has a work of separation of 1.38 J/m² for this one", "CaP ends, before relaxing and in one cell of its face, in CaP₂, Ca at 0.3 Å, Ca₂P₂ at 2.4 Å", "PrH₂ ends, before relaxing and in one cell of its face, in PrH₂, PrH₂ at 2.0 Å", "the potential has no spin, and was given La in place of Pr"], "other_endings": [], "bonding": "shortest distance across 2.44 Å (H–Ca, the film's atom first); contacts within 1.17 times their covalent radii and 0.7 Å of both atoms' shortest: Pr–P 9.2 per nm² at 3.08–3.20 Å", "structure": {"cell_A": [[5.704, 0.0, 0.0], [0.0, 7.626, 0.0], [0.0, 0.0, 50.4]], "symbols": "Ca P P Ca Ca Ca P P Ca P P Ca Ca P P Ca Ca Ca P P Ca P P Ca Ca P P Ca Ca Ca P P Ca P P Ca Ca P P Ca Ca Ca P P Ca P P Ca Pr H H Pr H H Pr H H Pr H H Pr H H Pr H H Pr H H Pr H H Pr H H Pr H H Pr H H Pr H H", "substrate_atoms": 48, "positions_from_the_learned_potential_A": [[2.85, 5.47, 6.93], [4.59, 7.57, 6.96], [1.1, 7.57, 6.96], [0.0, 2.43, 7.21], [5.7, 6.14, 9.17], [2.85, 1.05, 9.1], [3.98, 3.79, 9.05], [1.73, 3.79, 9.05], [0.0, 2.62, 11.16], [4.56, 0.0, 11.31], [1.15, 0.0, 11.31], [2.85, 5.18, 11.47], [2.85, 1.36, 13.35], [4.56, 3.81, 13.51], [1.15, 3.81, 13.51], [0.0, 6.45, 13.68], [0.0, 2.35, 15.71], [2.85, 4.9, 15.71], [3.97, 7.63, 15.71], [1.73, 7.63, 15.71], [0.0, 6.45, 17.75], [4.56, 3.81, 17.91], [1.15, 3.81, 17.91], [2.85, 1.36, 18.07], [2.85, 5.18, 19.96], [4.56, 7.63, 20.12], [1.15, 7.63, 20.12], [0.0, 2.64, 20.28], [0.0, 6.16, 22.32], [2.85, 1.09, 22.32], [3.97, 3.81, 22.32], [1.73, 3.81, 22.32], [0.0, 2.64, 24.35], [4.56, 0.0, 24.52], [1.15, 0.0, 24.52], [2.85, 5.18, 24.68], [2.86, 1.36, 26.51], [4.55, 3.8, 26.74], [1.17, 3.8, 26.75], [5.7, 6.41, 26.8], [5.7, 2.32, 28.9], [2.88, 4.83, 28.92], [3.98, 7.59, 28.88], [1.74, 7.59, 28.84], [0.05, 6.32, 30.6], [4.57, 3.7, 31.13], [1.13, 3.7, 31.35], [2.75, 1.22, 31.2], [2.56, 3.6, 43.21], [3.94, 5.51, 43.45], [1.17, 1.69, 43.47], [5.41, 1.7, 41.44], [1.15, 3.6, 41.4], [3.96, 3.61, 41.4], [2.56, 3.6, 39.4], [4.04, 1.7, 39.41], [1.07, 5.51, 39.41], [5.41, 1.68, 37.4], [1.12, 3.6, 37.48], [3.93, 3.6, 37.42], [2.49, 3.58, 35.48], [4.03, 1.69, 35.39], [1.12, 1.61, 35.37], [5.43, 1.81, 33.43], [0.25, 3.57, 34.86], [4.01, 3.57, 33.85], [2.56, 7.41, 43.21], [3.94, 1.69, 43.45], [1.17, 5.51, 43.47], [5.41, 5.51, 41.44], [1.15, 7.42, 41.4], [3.96, 7.42, 41.4], [2.56, 7.42, 39.4], [4.04, 5.51, 39.41], [1.07, 1.7, 39.41], [5.4, 5.53, 37.43], [1.21, 7.42, 37.36], [3.89, 7.42, 37.35], [2.59, 7.42, 35.28], [3.96, 5.49, 35.48], [1.13, 5.57, 35.42], [5.33, 5.37, 33.59], [1.01, 7.42, 32.6], [3.99, 7.5, 32.96]], "relaxed_positions_A": [[2.85, 5.47, 6.93], [4.59, 7.57, 6.96], [1.1, 7.57, 6.96], [0.0, 2.43, 7.21], [5.7, 6.14, 9.17], [2.85, 1.05, 9.1], [3.98, 3.79, 9.05], [1.73, 3.79, 9.05], [0.0, 2.62, 11.16], [4.56, 0.0, 11.31], [1.15, 0.0, 11.31], [2.85, 5.18, 11.47], [2.85, 1.36, 13.35], [4.56, 3.81, 13.51], [1.15, 3.81, 13.51], [0.0, 6.45, 13.68], [0.0, 2.35, 15.71], [2.85, 4.9, 15.71], [3.97, 7.63, 15.71], [1.73, 7.63, 15.71], [0.0, 6.45, 17.75], [4.56, 3.81, 17.91], [1.15, 3.81, 17.91], [2.85, 1.36, 18.07], [2.85, 5.18, 19.96], [4.56, 7.63, 20.12], [1.15, 7.63, 20.12], [0.0, 2.64, 20.28], [0.0, 6.16, 22.32], [2.85, 1.09, 22.32], [3.97, 3.81, 22.32], [1.73, 3.81, 22.32], [0.0, 2.64, 24.35], [4.56, 0.0, 24.52], [1.15, 0.0, 24.52], [2.85, 5.18, 24.68], [2.86, 1.36, 26.54], [4.55, 3.79, 26.73], [1.15, 3.8, 26.75], [5.7, 6.43, 26.85], [5.7, 2.33, 28.96], [2.86, 4.83, 28.97], [3.96, 7.6, 28.88], [1.74, 7.6, 28.86], [0.03, 6.38, 30.68], [4.56, 3.76, 31.12], [1.1, 3.74, 31.35], [2.72, 1.23, 31.33], [2.56, 3.58, 43.06], [3.94, 5.49, 43.3], [1.18, 1.67, 43.32], [5.42, 1.68, 41.29], [1.16, 3.58, 41.25], [3.97, 3.59, 41.25], [2.57, 3.58, 39.25], [4.05, 1.68, 39.26], [1.08, 5.49, 39.26], [5.41, 1.63, 37.34], [1.11, 3.58, 37.39], [3.97, 3.58, 37.32], [2.47, 3.54, 35.42], [4.02, 1.68, 35.38], [1.12, 1.59, 35.36], [5.41, 1.82, 33.48], [0.27, 3.59, 34.86], [4.01, 3.61, 33.85], [2.56, 7.4, 43.06], [3.94, 1.67, 43.3], [1.18, 5.49, 43.32], [5.42, 5.49, 41.29], [1.16, 7.4, 41.25], [3.97, 7.4, 41.25], [2.57, 7.4, 39.25], [4.05, 5.49, 39.26], [1.08, 1.68, 39.26], [5.42, 5.52, 37.36], [1.21, 7.4, 37.29], [3.92, 7.4, 37.29], [2.59, 7.44, 35.32], [3.93, 5.48, 35.45], [1.2, 5.57, 35.34], [5.32, 5.36, 33.64], [1.0, 7.47, 32.65], [4.02, 7.5, 32.88]], "largest_force_eV_per_A": 0.04}, "notes_on_the_results": {"warnings": ["Alone, the slab of CaP has states deep in its gap, as a face that isn't fully reconstructed does. Its bare levels, the dipole and the work may therefore be far from a real surface's, and so may the line-up where the crystals hardly bond.", "The Fermi level has reached r²SCAN's own conduction band, whose carriers hold it back, so the barriers are less sure. The edges are read just behind the relaxed atoms.", "The joined cell has rearranged, moving an atom of H in PrH₂ by 1.7 Å, and another search could end elsewhere."]}, "run_times": ["structure search with the learned potential PET-MAD and D3 (84 atoms): 137 s on 16 vCPUs (Intel Xeon).", "r²SCAN+rVV10 potentials and edges of a bulk crystal in our DFT code (12 atoms): 6 s on 16 vCPUs (AMD EPYC).", "HSE06 band edges of a bulk crystal in our DFT code (12 atoms): 13 s on 16 vCPUs (AMD EPYC).", "r²SCAN+rVV10 relaxation of a slab in our DFT code, 3 runs (36 to 84 atoms): 49 to 448 s each on 16 vCPUs (AMD EPYC, Intel Xeon).", "r²SCAN+rVV10 single point of a slab in our DFT code, 3 runs (36 to 84 atoms): 15 to 271 s each on 16 vCPUs (AMD EPYC, Intel Xeon)."]}